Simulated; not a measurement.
{"reaction": "NbHCp2 + HI → NbH2Cp2I", "what": "Oxidative addition in the gas: the metal inserts into the I–H bond of HI.", "abbreviations": {"Cp": "cyclopentadienyl, C5H5"}, "about": "One reaction of two uncharged molecules in the gas. The first is a precursor for atomic layer or chemical vapour deposition, a fragment of one or the product of its earlier exchanges, and the other a co-reactant, etchant, by-product or radical that it may meet. Such reactions run where doses overlap, and are only analogues of those on a surface. The reaction was listed by rule, so the same pair may react faster in another way, and its molecules may never have been made. Each is taken as a monomer, though some, such as BH3 and many of Al's, dimerise. Formulas show which atoms are joined, and no multiple bonds.", "method": {"program": "PySCF 2.15.1, in Gaussian basis sets with density fitting. Elements beyond Kr have scalar-relativistic core potentials, and lighter ones no relativity.", "search": "The learned potential OrbMol-v2 searched each molecule's shapes, conformers and spins. It sought the path from random guesses with the bonds half made, and by drawing the free molecules together, and followed each saddle down on both sides. Isomers of one complex are taken to interconvert freely.", "structures": "The lowest few forms of each molecule and the lowest path's saddles were relaxed in ωB97X-D3(BJ), in def2-TZVP with def2-SVP on C and H. So were that path's intermediates, and the reactants' complex and the deepest one where the potential binds them by over 34 kJ/mol, in one whole spin. That functional also gave the harmonic vibrations (by finite differences), the dipoles, the Mayer bond orders and the Hirshfeld charges, whose free atoms are spherical, spin-restricted Hartree–Fock ones.", "energies": "Single points on those structures in def2-TZVPD, with no counterpoise correction. ωB97M-V is the main method, and each molecule has the spin that is lowest in it. Open shells are unrestricted, and so is a singlet saddle, pair's complex or molecule with a partly filled d shell, where ωB97X-D3(BJ) finds that lower. Those states were tested for stability only in that functional, from which the others start. The d⁰ molecules of Cr, Ru and Os were tested too, unless a doubt says otherwise, but are taken as open shells only where all four functionals prefer that by 8 kJ/mol or more, since exact exchange favours it. Other singlet molecules are restricted and untested. r²SCAN has no exact exchange, and usually puts barriers too low. Spin–orbit coupling is left out, but for the levels of free O, OH and halogen atoms, which are from separate first-order PBE0 runs in our DFT code.", "thermal_terms": "Ideal gases at 1 bar, of rigid rotors with unscaled harmonic vibrations, each in one conformer. The entropy of modes under about 100 cm⁻¹ is damped by Grimme's formula. All the methods share these terms.", "rates": "Transition-state theory from the free reactants over each saddle, with Eckart's tunnelling. That is in series with their meeting, as hard spheres 5 Å across, and with the products' parting, by detailed balance with such a meeting (or for a single product, with its falling apart at kT/h). They're forward rates, in the limit of high pressure, with any complex in a steady state. An error of 10 kJ/mol changes one eightfold at 300 °C. The shared entropies' error can be tenfold too, and isn't in the spread."}, "known_errors": ["Against measurements on small molecules, ωB97M-V missed three of our five marks. Its reaction enthalpies are off by 7 kJ/mol on average (8%) in 27 cases with no transition metal, which passed, and by 20 (24%) in 14 with one, which missed. Its 16 rates of abstraction are off threefold on average, which passed. Its 12 other rates are off twentyfold, and their changes between like cases by 106%, which missed. The worst are its only two of transition metals: Ti(NMe2)4 with NH3 is ten million times too slow, for no known reason, and Fe(CO)4 with H2, which changes spin, 20,000 times too fast. Its 20 activation energies are off by 7 kJ/mol (42%), which missed. In that order CCSD(T), which lacks that Ti case, is off by 6%, 16%, elevenfold, eightfold and 21%. Four more cases have no calculated rate. Nearly all the rates are of silanes and germanes, and none is of Mo, W, Ru, Rh or Ir, nor of an exchange between centres, a silylation, an addition to an oxo or a transfer of O.", "In 47 random cases with a rate, most of them small, a separate search from other random starts gave one over ten times higher in 1 (2%), by 300,000 times, and over ten times lower in 2.", "DFT refines only the potential's lowest saddle for a stage, unless that fails. "], "molecules": {"NbHCp2": {"spin": "triplet", "other_spins_over_it_kJ_mol": {"singlet, as one determinant that mixes spins (⟨S²⟩ is 1.00 in ωB97M-V), so the pure spin's gap can be twice this": {"ωB97M-V": 26.4, "PW6B95-D3(BJ)": 23.9, "PBE0-D3(BJ)": 23.8, "r²SCAN-D4": 21.6}}, "charges_e": ["Nb +0.39"], "dipole_D": 1.77, "symmetry_number": 2}, "HI": {"spin": "singlet", "reacting_bonds": ["I–H 1.61 Å, order 0.99"], "charges_e": ["I -0.06"], "dipole_D": 0.51, "symmetry_number": 1}, "NbH2Cp2I": {"spin": "singlet", "reacting_bonds": ["Nb–I 2.84 Å, order 0.96", "Nb–H 1.72 Å, order 0.84"], "charges_e": ["Nb +0.46"], "dipole_D": 6.69, "symmetry_number": 2}}, "the_parted_bond_in_the_product": "I–H 2.66 Å, order 0.00", "reaction_enthalpy_at_298_K_kJ_mol": {"ωB97M-V": -173.0, "PW6B95-D3(BJ)": -191.4, "PBE0-D3(BJ)": -186.0, "r²SCAN-D4": -183.7, "range": "18.4 kJ/mol, 10% of their mean size", "signs": "agree"}, "of_which_zero_point_kJ_mol": 20.3, "reaction_entropy_at_298_K_J_mol_K": -177.3, "ωB97M-V_reaction_free_energy_at_1_bar_kJ_mol": {"100 °C": -106.6, "200 °C": -88.5, "300 °C": -70.2, "400 °C": -51.9}, "paths": [{"whole_spin": "singlet", "tries": 88, "path": "The lowest found. A lower one may exist.", "stages": [{"no_barrier": "On the potential the free reactants can fall together into the product with no barrier. ωB97X-D3(BJ) single points at 21 places on that approach, from +36 to -221 kJ/mol over those molecules in their lowest spins, show none over 4 kJ/mol, though one between two of them wouldn't show, and that functional and basis tend to bind more than ωB97M-V does."}]}, {"whole_spin": "triplet", "tries": 184, "path": "The lowest found, which DFT didn't confirm whole, so it has no rate. A lower one may exist.", "stages": [{"no_saddle_in_DFT": "The potential has one between the reactants' complex and the product. DFT converged one from it, but its descents didn't reach those minima.", "electronic_energy_of_the_potentials_saddle_over_the_free_reactants_kJ_mol": {"ωB97M-V": 118.7, "PW6B95-D3(BJ)": 92.8, "PBE0-D3(BJ)": 103.2, "r²SCAN-D4": 97.1, "range": "25.9 kJ/mol, 25% of their mean size", "signs": "agree"}}]}], "rates": {"whole_spin": "singlet", "no_saddle": "The methods enter only by the reaction's free energy, so their agreement says nothing of the rate's error.", "°C": [100, 200, 300, 400], "log10_rate_constant_cm3_per_molecule_and_s": {"hard spheres": [-9.6, -9.6, -9.5, -9.5]}, "ωB97M-V_log10_chance_per_collision": [0.0, 0.0, 0.0, 0.0], "ωB97M-V_limited_at_300_°C_by": "the reactants' meeting, so this is only a ceiling, and the need to line up can make the real rate far lower"}, "doubts": ["A single product has to lose its energy in collisions, so at a reactor's low pressure the rate can be far lower, or the product may fall apart in another way.", "Some of these results are doubtful; see the notes after them."], "notes_on_the_results": {"doubts": ["The rate is the singlet path's, which the reactants in their lowest spins can reach only by a change of spin. That crossing wasn't calculated, and can make it far slower."]}, "run_times": ["search over shapes, conformers and spins, with the learned potential OrbMol-v2, 3 runs (2 to 24 atoms): 7 to 306 s each on 4 vCPUs (AMD EPYC, Intel Xeon).", "ωB97X-D3(BJ) relaxations and vibrations, and single points in four functionals, in PySCF, 2 runs (22 to 24 atoms): 4,755 to 5,531 s each on 8 vCPUs (AMD EPYC, Intel Xeon).", "ωB97X-D3(BJ) relaxations and vibrations, and single points in four functionals, in PySCF (2 atoms): 11 s on 4 vCPUs (AMD EPYC).", "search for a reaction's path, with the learned potential OrbMol-v2, 3 runs (24 atoms): 484 to 1,180 s each on 16 vCPUs (Intel Xeon).", "ωB97X-D3(BJ) single points along a path, in PySCF (24 atoms): 2,168 s on 8 vCPUs (Intel Xeon).", "ωB97X-D3(BJ) saddle search and vibrations, and single points in four functionals, in PySCF (24 atoms): 38,866 s on 8 vCPUs (Intel Xeon)."]}